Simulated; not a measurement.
{"property": "local vibrational modes of a defect", "host": "4H-SiC", "formula": "SiC", "defect": "B on a site of C", "symbol": "B_C", "charge": "-1", "space_group_of_the_host": "P6_3mc", "series": ["Local modes of an atom on a site of C in 4H-SiC", "Local modes of B_C in 4H-SiC, by charge", "Local modes of B_C(-1) across hosts"], "method": "Every value is calculated by DFT, and not measured, in the plane-wave PAW program VASP 6.6.1, and is in the meta-GGA r²SCAN unless it's under another method's name. The cell has 96 sites, on the lattice of r²SCAN in our DFT code, with one mean-value k-point, a cutoff of 500 eV and the PAW files B_GW, C_GW_new and Si. Its charge has a uniform background, and its forces no correction for that. Each run began with a rough one in PBEsol, from neutral atoms, whose mismatch in charge can set off a BRMIX warning there. The form and spin that it starts from were the lowest at this charge in HSE06, in a search of many sites, shapes and spins in our DFT code, on an earlier build, in which this charge is stable for some Fermi levels. That leaves out states whose carrier spreads into the host's bands. Such a search misses a lower form in about 4% of cases. r²SCAN relaxed that start, and moved the light atom (B#1) by ±0.02 Å along three axes. The other force constants began as the perfect supercell's in r²SCAN, with guessed springs for new bonds. Those that a local mode needs were then calculated, by further moves along it, until at least 95% of it lay along calculated moves. That analysis is by our own code. To compare methods, the screened hybrid HSE06 and the GGAs PBEsol and RPBE were each set to relax the defect in that cell, and to move one light atom there along its stiffest axis. All keep that one lattice. Each method's own would change its values. There is no dispersion term, spin–orbit coupling, temperature or zero-point expansion of the lattice.", "lab_check": "For modes of heavier atoms, r²SCAN passed a check against 45 measured lines in semiconductors, with none in an oxide. It found no mode for one. Its harmonic values of the rest were 2.0% off on average and 9% at worst, and its changes between defects in one host were 8% off, with the right sign in 269 of the 270 that were over 3%. HSE06 was about 2% off, and PBEsol and RPBE 3 to 4% too low. Over both H and heavier atoms, 45 isotope shifts were 4.6% off. Most of the measured lines were read in abstracts, reviews and tables, and no mode in a gap of the host's bands was among them.", "known_error": "In 95 defects in oxides, nitrides and other crystals with wide gaps, a cell of about twice this size changed local modes by 0.5% on average and 2.6% at most, but for one that relaxed otherwise. A 2×2×2 k-mesh changed those of about 120 defects by 0.2% on average and 3% at most. Harder PAW files at 950 eV changed 115 defects' modes by 0.5% on average and 7% at most. Moving every atom changed three defects' by at most 0.2%. A mode near a band's edge can count as local in one cell and not in another, and one can be missed if it's weakly localised, above all in a gap, or if it lies mostly on a displaced neighbour. Under 1,000 cm⁻¹ HSE06's values, which come from its forces, are now and then rough. ", "definitions": "A local mode here lies outside the perfect crystal's phonon bands (over 1% above their top, or in a gap and 2.5% clear of them), and has at least 30% of its kinetic energy on the light atoms and their neighbours. The defect's other atoms may have modes of their own, which are given apart, and only where they were calculated and lie over 2% above the bands. The point group is that of the atoms within about 3 Å of the defect, to 0.05 Å. Modes that it makes degenerate are given as one, at their mean, since the cell's shape and its k-points can split them, and can lower the point group too. Wavenumbers are harmonic unless they're called anharmonic, and are for each element's commonest isotope. Whether a mode shows in infrared absorption or Raman scattering isn't calculated. A light atom's force constants and own wavenumbers are with every other atom held, along its three principal axes, and aren't lines of a spectrum. Its quartiles are those of the wavenumbers among which its kinetic energy along that axis is shared once all atoms move. Inside the host's bands these are rough, since they rest mostly on the perfect crystal's force constants, and are no sharp lines. A small v is a vacancy.", "structure_in_r²SCAN": {"shape": "One B lies on a 4-fold site of C, with 4 Si at 1.91 Å.", "point_group": "C3v", "atoms_Å": {"B#1": "0.000 0.000 0.000", "Si#2": "-1.557 -0.900 0.630", "Si#3": "1.558 -0.899 0.631", "Si#4": "0.001 1.798 0.631", "Si#5": "-0.001 0.001 -1.910"}, "largest_force_left_eV/Å": 0.003}, "electrons_in_r²SCAN": {"net_spin_μB": 0, "least_gap_within_one_spin_at_the_k_point_eV": 2.8, "energies_of_other_net_spins_above_it_unrelaxed_eV": {"2 μB": 2.82}}, "top_of_the_host's_phonon_bands_in_r²SCAN": "956 cm⁻¹, from the force constants of a perfect cell of 160 sites. Those lack the long-range field of the longest longitudinal optical waves, which may lie higher, or in a gap. Without that field a gap among the optical bands can also close, and a mode in it then isn't listed.", "local_modes": "In r²SCAN none was found about B#1, whose motion is shared among the host's own modes, or only weakly localised.", "light_atoms_in_r²SCAN": [{"atom": "B#1", "neighbours_Å": {"Si#2": 1.905, "Si#3": 1.906, "Si#4": 1.906, "Si#5": 1.91}, "principal_axes": [{"axis": "-0.41 -0.91 -0.03", "force_constant_eV/Å²": 27.1, "own_wavenumber_cm⁻¹": 819, "quartiles_cm⁻¹": [810, 890, 930]}, {"axis": "-0.84 0.39 -0.38", "force_constant_eV/Å²": 26.9, "own_wavenumber_cm⁻¹": 815, "quartiles_cm⁻¹": [810, 880, 910]}, {"axis": "-0.36 0.14 0.92", "force_constant_eV/Å²": 26.7, "own_wavenumber_cm⁻¹": 812, "quartiles_cm⁻¹": [810, 880, 910]}]}], "own_wavenumber_of_B#1_along_its_stiffest_axis": {"by_method_cm⁻¹": {"r²SCAN": 819, "HSE06": 820, "PBEsol": 802, "RPBE": 809}, "methods'_range_as_%_of_their_mean": 2.3}, "bonds_by_method_Å": {"mean from B#1 to Si#2, Si#3, Si#4 and Si#5": {"r²SCAN": 1.907, "HSE06": 1.909, "PBEsol": 1.909, "RPBE": 1.907}}, "host_crystal": {"primitive_cell_Å": ["3.0779 0.0000 0.0000", "-1.5390 2.6655 0.0000", "0.0000 0.0000 10.0772"], "supercell_matrices": {"96 sites": [[4, 2, 0], [-2, 2, 0], [1, 2, 1]]}}, "run_times": ["r²SCAN relaxation, force constants and local modes, in VASP, in the small cell (96 atoms): 573 s on 16 vCPUs (Intel Xeon).", "HSE06 relaxation and displacements, in VASP, in the small cell (96 atoms): 457 s on 32 vCPUs (AMD EPYC).", "PBEsol relaxation and displacements, in VASP, in the small cell (96 atoms): 97 s on 16 vCPUs (AMD EPYC).", "RPBE relaxation and displacements, in VASP, in the small cell (96 atoms): 92 s on 16 vCPUs (AMD EPYC).", "r²SCAN single point at another spin, in VASP, in the small cell (96 atoms): 102 s on 16 vCPUs (Intel Xeon)."]}